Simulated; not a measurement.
{"formula": "NaBr11", "space_group": "P-1", "property": "effective masses", "method": {"name": "r²SCAN+rVV10 without spin–orbit coupling or phonons, as the bare bands' conductivity masses, averaged over each edge's carriers at 300 K", "program": "The DFT code and BoltzTraP2 26.3.1", "known_error": "In our tests against HSE06 with spin–orbit coupling, r²SCAN's mean masses were 8% off for the electrons of 12 semiconductors and 13% off for the holes of nine, which were mostly too light."}, "notes": ["A carrier's mass is the harmonic mean over directions.", "The distance to the next band is the least at one k-point, among the states within 0.1 eV of the edge.", "Coordinates of k are in the reciprocal axes of the conventional cell.", "The remaining notes are on the crystal's structure and ground state.", "The gap of a halide in r²SCAN+rVV10 is typically 25 to 35% too narrow, by our tests."], "values": {"electron_mass_mₑ": 0.82, "electron_masses_by_direction_mₑ": {"at 7° from [1−10]": 0.38, "at 10° from [11−1]": 1.1, "at 18° from c": 7.5}, "electron_density_of_states_mass_mₑ": 1.9, "effective_density_of_conduction_states_at_300_K_per_cm3": 6.6e+19, "conduction_bottom_at": "near k = (−0.38, 0.13, 0.31)", "distance_to_the_next_conduction_band_eV": 0.27, "hole_mass_mₑ": 2.3, "hole_masses_by_direction_mₑ": {"at 24° from [01−1]": 1.1, "at 17° from the normal to the bc plane": 3.0, "at 10° from [011]": 10}, "hole_density_of_states_mass_mₑ": 3.3, "effective_density_of_valence_states_at_300_K_per_cm3": 1.5e+20, "valence_top_at": "zone-boundary point k = (0, 0, 0.5)", "distance_to_the_next_valence_band_eV": 0.05}, "structure": {"cell": {"a": 6.993, "b": 7.003, "c": 8.521, "alpha": 72.12, "beta": 74.46, "gamma": 78.12}, "sites": [["Na", "1a", 0, 0, 0], ["Br", "1h", 0.5, 0.5, 0.5], ["Br", "2i", 0.0432, 0.7527, 0.3322], ["Br", "2i", 0.0706, 0.6298, 0.8822], ["Br", "2i", 0.2446, 0.9814, 0.6055], ["Br", "2i", 0.3499, 0.487, 0.2632], ["Br", "2i", 0.4409, 0.9963, 0.8824]], "relaxed_in": "r²SCAN+rVV10", "starting_structure": "a guess, made by putting other elements into another crystal's structure, and relaxing or resizing it with learned potentials"}, "ground_state": {"method": "r²SCAN+rVV10", "program": "dft", "energy_above_hull_meV_per_atom": 8, "magnetic_order": "none"}, "notes_on_the_results": {"notes": ["The remaining notes are on the crystal's structure and ground state.", "The crystal's relaxation began in space group P1 with 12 atoms in the primitive cell, and ended within 0.03 Å of the higher symmetry of space group P-1."]}, "run_times": {"this_property": ["r²SCAN+rVV10 single point with band energies, 5 runs (12 atoms, 32 k-points): from 13 s (bands at 74 k-points) to 27 s (bands at 320 k-points) on 16 vCPUs (AMD EPYC), summing to 1.8 min.", "r²SCAN+rVV10 single point with band energies (12 atoms, 32 k-points, bands at 1 k-point): 13 s on 4 vCPUs (AMD EPYC).", "BoltzTraP2, band interpolation and Boltzmann transport (12 atoms, 8 bands, 581 irreducible k-points): 9 s on 4 vCPUs (AMD EPYC).", "Together these used 30 vCPU-minutes."]}}